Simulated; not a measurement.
{"formula": "RbNa2GaO3", "space_group": "Cmcm", "property": "Bader charges", "method": {"name": "r²SCAN, with Bader's analysis of the density", "program": "our DFT code", "known_error": "In our tests on over 100 crystals, our DFT code's and VASP's mean charges of an element differed by 0.01 e in the median, and by about 0.3 e at most, in perchlorates, where our DFT code's match a calculation with all the electrons."}, "notes": ["A Bader charge is not an oxidation state: in a salt it's usually smaller, and in an alloy it also counts how the atoms share the space.", "Our own script averages the atoms' charges, and gives any maximum of the density on a bond between two like atoms of a non-metal or metalloid to those atoms.", "The remaining notes are on the crystal's structure and ground state.", "The gap in r²SCAN is typically 20 to 30% too narrow, by our tests."], "structure": {"cell": {"a": 10.12, "b": 6.691, "c": 6.177}, "sites": [["Rb", "4c", 0, 0.345, 0.25], ["Na", "8e", 0.2313, 0, 0], ["Ga", "4c", 0, 0.8367, 0.25], ["O", "4a", 0, 0, 0], ["O", "8g", 0.1583, 0.7048, 0.25]], "relaxed_in": "r²SCAN", "starting_structure": "a guess, made by putting other elements into another crystal's structure, and relaxing or resizing it with learned potentials"}, "values": {"mean_charges_e": {"Rb": 0.8, "Na": 0.86, "Ga": 1.82, "O": -1.45}, "mean_basin_volumes_Å3": {"Rb": 24.3, "Na": 8.7, "Ga": 8.9, "O": 18.0}}, "ground_state": {"method": "r²SCAN", "program": "our DFT code", "energy_above_hull_meV_per_atom": 0, "magnetic_order": "none"}, "run_times": {"this_property": ["Our DFT code, r²SCAN single point with Bader charges (14 atoms, 180 k-points): 25 s on 4 vCPUs (Intel Xeon)."]}}